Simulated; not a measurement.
{"formula": "Ca4V2O9", "space_group": "P-3c1", "property": "band gap", "method": {"name": "HSE06, without phonons or spin–orbit coupling, but for the values that name the coupling", "program": "dft", "known_error": "In our tests on 25 oxides of early transition metals to which it gave 2 to 4 eV, HSE06 missed the measured gap, mostly an edge of absorption, by 0.4 eV on average, and was usually too wide."}, "structure": {"cell": {"a": 5.496, "c": 14.283}, "sites": [["Ca", "4d", "1/3", "2/3", 0.0305], ["Ca", "4d", "1/3", "2/3", 0.3034], ["V", "4c", 0, 0, 0.1477], ["O", "6f", 0.2563, 0, 0.25], ["O", "12g", 0.0434, 0.3079, 0.9093]], "relaxed_in": "r²SCAN", "starting_structure": "a guess, made by putting other elements into a known structure and scaling its cell"}, "values": {"band_gap_eV": 3.65, "gap_type": "indirect, but nearly direct", "valence_top_at": "Γ", "conduction_bottom_at": "M", "least_direct_gap_eV": 3.68, "least_direct_gap_at": "M", "band_gap_with_spin_orbit_eV": 3.65}, "ground_state": {"method": "r²SCAN", "program": "dft", "energy_above_hull_meV_per_atom": 125, "band_gap_eV": 2.36, "magnetic_order": "none"}, "notes_on_the_results": {"notes": ["Spin–orbit coupling doesn't change the gap in r²SCAN on this structure, and so is taken not to change HSE06's."]}, "run_times": {"this_property": ["HSE06 single point with band energies (30 atoms, 36 k-points, bands at 4 k-points): 59 s on 16 vCPUs (AMD EPYC).", "r²SCAN+SOC single point with band energies (30 atoms, 36 k-points, with a search for the band edges over many further k-points): 22 s on 16 vCPUs (AMD EPYC).", "Together these used 22 vCPU-minutes.", "Of these, the runs added for a study of the band edges with spin–orbit coupling (methods run: r²SCAN+SOC) used 5.9 vCPU-minutes.", "A calculation may also rest on runs that weren't added for it."]}}